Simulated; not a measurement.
{"formula": "PH4At", "space_group": "P4/nmm", "property": "effective masses", "method": {"name": "r²SCAN+rVV10 without spin–orbit coupling or phonons, as the bare bands' conductivity masses, averaged over each edge's carriers at 300 K", "program": "The DFT code and BoltzTraP2 26.3.1", "known_error": "We have no test on crystals of molecules, whose masses depend strongly on the functional, and whose real carriers often hop as small polarons."}, "notes": ["A carrier's mass is the harmonic mean over directions.", "The distance to the next band is the least at one k-point, among the states within 0.1 eV of the edge.", "Spin–orbit coupling on its heavy atoms can change the masses markedly.", "Spin–orbit coupling splits a degenerate valence top, and can make the holes' density-of-states mass lighter.", "Coordinates of k are in the reciprocal axes of the conventional cell.", "The remaining notes are on the crystal's structure and ground state.", "Nearly all the compounds of At from which the hull is built are copies of like elements' compounds, so a missing competing phase is likelier than usual.", "Spin–orbit coupling, left out unless a result names it, is strong in At. In our r²SCAN tests it raised four astatides' formation energies by 0.2 eV per At atom, lowered KAtF₄'s by as much, and narrowed the astatides' gaps by up to 0.9 eV.", "In a crystal of molecules, the gap in r²SCAN+rVV10 was typically 35 to 45% narrower than by G₀W₀ in our tests.", "With spin–orbit coupling a gap in r²SCAN+rVV10 is usually too narrow, so it needn't be nearer the real one than the gap without."], "caution": "Some of these results are doubtful; see the notes after them.", "structure": {"origin_choice": 2, "cell": {"a": 6.363, "c": 4.714}, "sites": [["P", "2a", 0.75, 0.25, 0], ["H", "8i", 0.25, 0.5704, 0.1749], ["At", "2c", 0.25, 0.25, 0.6061]], "relaxed_in": "r²SCAN+rVV10", "starting_structure": "a guess, made by putting other elements into another crystal's structure, with its cell estimated from like compounds, by learned potentials and a fit to DFT's volumes"}, "values": {"electron_mass_mₑ": 0.42, "electron_masses_by_direction_mₑ": {"in the ab plane": 0.39, "along c": 0.5}, "electron_density_of_states_mass_mₑ": 1.0, "effective_density_of_conduction_states_at_300_K_per_cm3": 2.5e+19, "conduction_bottom_at": "A", "distance_to_the_next_conduction_band_eV": 0.0, "hole_mass_mₑ": 1.5, "hole_masses_by_direction_mₑ": {"in the ab plane": 1.5, "along c": 1.5}, "hole_density_of_states_mass_mₑ": 2.7, "effective_density_of_valence_states_at_300_K_per_cm3": 1.1e+20, "valence_top_at": "Γ", "distance_to_the_next_valence_band_eV": 0.0}, "ground_state": {"method": "r²SCAN+rVV10", "program": "dft", "energy_above_hull_meV_per_atom": 0, "magnetic_order": "none"}, "notes_on_the_results": {"notes": ["Two bands meet at the conduction bottom, to within 5 meV.", "Two bands meet at the valence top, to within 5 meV.", "HSE06 puts the conduction bottom near k = (0, 0, 0.06), so the electrons' masses may differ from these."]}, "run_times": {"this_property": ["r²SCAN+rVV10 single point with band energies (12 atoms, 48 k-points, bands at 42 k-points): 12 s on 4 vCPUs (Intel Xeon).", "r²SCAN+rVV10 single point with band energies, 5 runs (12 atoms, 48 k-points): from 6 s (bands at 188 k-points) to 16 s (bands at 203 k-points) on 16 vCPUs, summing to 62 s.", "BoltzTraP2, band interpolation and Boltzmann transport (12 atoms, 6 bands, 657 irreducible k-points): 30 s on 4 vCPUs (AMD EPYC).", "Together these used 19 vCPU-minutes."]}}